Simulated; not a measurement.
{"material": "R-3m RbErO₂(10-14) on I4₁/amd ThCl₄(100)", "family": "junctions of semiconductors and insulators", "design": {"substrate": "ThCl4", "film": "RbErO2", "fit": 1}, "method": "One abrupt interface between two stoichiometric slabs in vacuum, at 0 K, with the film strained to the substrate. Indices are on the axes of each space group's standard setting. Each crystal was relaxed beforehand in r²SCAN+rVV10 in VASP. The learned potential PET-MAD ranked its faces and endings, and with D3 chose the arrangement, and but for magnetic metals and some other magnets set the film's thinning and inner displacements and each slab's far face, which DFT holds as they are. r²SCAN+rVV10 in our DFT code (PAW, 480 eV, dipole correction) relaxed up to 6 Å on each side of the interface, and the same atoms of each slab alone, for up to three pairs of endings. The values are those of the pair with the highest work of separation less the cost of its two cuts, which is the potential's less what the bare slabs gain in DFT. Band edges are those of the unstrained bulk crystals in HSE06, plus any spin–orbit shift from r²SCAN in VASP, lined up by the atoms' potentials in each slab's middle, and followed to the interface along any field there.", "check_against_measurements": {"summary": "The valence offsets were compared with published measurements on 103 pairs, whatever face was measured, and the conduction offsets on 40, many of them derived from measured gaps. They were 0.91 and 0.93 eV off (root mean square). Half of the valence offsets were within 0.38 eV, but 19 missed by over 1 eV, and the worst by 3.9 eV. Sorted afterwards, those with a face that is said to be made neutral by a partly filled plane, or with a warning of a field, did no better than predicting no change, and those with a gap of over 6 eV were about 1.2 eV off. The work and the dipole are unchecked. About a fifth of the library was added after this comparison: most of its magnets, ordered alloys and semimetals, every crystal of over 24 atoms, and those with Pr, Nd or a noble gas.", "properties": {"valence offset": {"bar": "missed, with a mean error in a change of 0.92 eV, against a bar of 0.35 and 1.76 for predicting no change", "least_change_taken_as_resolved": "0.95 eV"}, "conduction offset": {"bar": "missed, with a mean error in a change of 0.70 eV, against a bar of 0.35 and 1.42 for predicting no change", "least_change_taken_as_resolved": "0.95 eV"}}}, "known_limit": "Where our DFT code holds a lanthanide's 4f shell in the core, it uses pslibrary's PAW files with an added f projector. That projector was set by agreement with VASP, so a repeat in VASP isn't wholly independent.", "warnings": ["The 4f electrons of Er are held in the core, as for a trivalent atom, by pslibrary's PAW files with an added f projector that was set by agreement with VASP.", "Nothing tests how far the two crystals would react in time, or whether this interface could be grown. Other faces, endings or oxygen contents can give very different values."], "substrate": {"formula": "ThCl4", "space_group": "I4_1/amd", "lattice_lengths_A": [8.504, 8.504, 7.486], "face": "(100)", "cells_in_the_ending": 1, "outer_planes_before_relaxing": "Cl₂, Th₂Cl₄ at 2.7 Å", "on_the_relaxed_bare_face": "each element's outermost atom lies at a depth of 0.0 Å for Cl and 2.5 Å for Th", "hse06_gap_eV": 5.08, "r2scan_rvv10_gap_without_spin_orbit_coupling_eV": 4.2, "spin_orbit_coupling_included": true, "bare_ionisation_energy_eV": 9.08, "bare_electron_affinity_eV": 4.0}, "film": {"formula": "RbErO2", "space_group": "R-3m", "lattice_lengths_A": [3.425, 3.425, 19.4], "face": "(10-14)", "cells_in_the_ending": 1, "outer_planes_before_relaxing": "RbErO, O at 0.5 Å, RbErO at 2.7 Å", "on_the_relaxed_bare_face": "each element's outermost atom lies at a depth of 0.0 Å for Rb, 0.3 Å for O and 0.6 Å for Er", "note": "The lattice lengths are the unstrained crystal's, and the bare levels the strained film's.", "hse06_gap_eV": 5.09, "r2scan_rvv10_gap_without_spin_orbit_coupling_eV": 4.09, "spin_orbit_coupling_included": true, "bare_ionisation_energy_eV": 4.6, "bare_electron_affinity_eV": -0.49}, "fit": "5 cells of RbErO₂(10-14) on 2 of ThCl₄(100), with [20-2-1] along [001], in 127.3 Å² and 260 atoms; the film is strained by −0.7% and −1.2% in the plane and +1.0% along its normal", "values": {"valence_offset_eV": 3.72, "conduction_offset_eV": 3.73, "work_of_separation_J_per_m2": 0.16, "shortest_distance_across_A": 3.14, "interface_dipole_eV": -0.76, "alignment": "staggered (type II), with the lower conduction edge in ThCl₄ and the higher valence edge in RbErO₂"}, "standard_errors": {}, "definitions": {"valence_offset_eV": "The film's valence edge less the substrate's.", "conduction_offset_eV": "The film's conduction edge less the substrate's.", "work_of_separation_J_per_m2": "The energy to part the interface into two relaxed slabs, with the film still strained.", "shortest_distance_across_A": "The shortest distance between an atom of the substrate and one of the film.", "interface_dipole_eV": "How far joining raises the film's levels against the substrate's, from where a common vacuum level puts them."}, "search": ["the learned potential PET-MAD, with D3's dispersion, relaxed 32 placings, and has a work of separation of 0.49 J/m² for this one", "ThCl₄ ends, before relaxing and in one cell of its face, in Cl₂, Th₂Cl₄ at 2.7 Å", "RbErO₂ ends, before relaxing and in one cell of its face, in RbErO, O at 0.5 Å, RbErO at 2.7 Å", "the potential has no spin, and was given Y in place of Er"], "other_endings": [], "bonding": "shortest distance across 3.14 Å (Er–Cl, the film's atom first); contacts within 1.17 times their covalent radii and 0.7 Å of both atoms' shortest: Er–Cl 1.6 per nm² at 3.14 Å, Rb–Cl 2.4 per nm² at 3.26–3.40 Å", "structure": {"cell_A": [[7.486, 0.0, 0.0], [0.0, 17.007, 0.0], [0.0, 0.0, 57.6]], "symbols": "Cl Cl Th Th Cl Cl Cl Cl Cl Cl Cl Cl Th Th Cl Cl Cl Cl Cl Cl Cl Cl Th Th Cl Cl Cl Cl Cl Cl Cl Cl Th Th Cl Cl Cl Cl Cl Cl Cl Cl Th Th Cl Cl Cl Cl Cl Cl Cl Cl Th Th Cl Cl Cl Cl Cl Cl Cl Cl Th Th Cl Cl Cl Cl Cl Cl Cl Cl Th Th Cl Cl Cl Cl Cl Cl Cl Cl Th Th Cl Cl Cl Cl Cl Cl Cl Cl Th Th Cl Cl Cl Cl Cl Cl O Rb Er O O Rb Er O O Rb Er O O Rb Er O O Rb Er O O Rb Er O O Rb Er O O Rb Er O O Rb Er O O Rb Er O O Rb Er O O Rb Er O O Rb Er O O Rb Er O O Rb Er O O Rb Er O O Rb Er O O Rb Er O O Rb Er O O Rb Er O O Rb Er O O Rb Er O O Rb Er O O Rb Er O O Rb Er O O Rb Er O O Rb Er O O Rb Er O O Rb Er O O Rb Er O O Rb Er O O Rb Er O O Rb Er O O Rb Er O O Rb Er O O Rb Er O O Rb Er O O Rb Er O O Rb Er O O Rb Er O", "substrate_atoms": 100, "positions_from_the_learned_potential_A": [[0.13, 0.02, 7.16], [5.44, 4.25, 7.17], [5.81, 4.25, 9.7], [7.29, 0.0, 9.69], [4.98, 6.89, 9.63], [0.63, 5.87, 9.61], [4.98, 1.62, 9.64], [0.64, 2.64, 9.63], [3.26, 4.26, 11.1], [2.35, 17.01, 11.1], [6.23, 4.26, 12.39], [6.88, 0.01, 12.38], [1.87, 0.0, 13.84], [3.74, 4.25, 13.84], [1.3, 2.66, 13.84], [4.32, 1.59, 13.84], [1.3, 5.84, 13.84], [4.32, 6.92, 13.84], [6.91, 0.0, 15.42], [6.19, 4.25, 15.42], [2.44, 0.0, 16.5], [3.17, 4.25, 16.5], [5.61, 4.25, 18.09], [0.0, 0.0, 18.09], [5.04, 6.92, 18.09], [0.57, 5.84, 18.09], [5.04, 1.59, 18.09], [0.57, 2.66, 18.09], [3.17, 4.25, 19.68], [2.44, 0.0, 19.68], [6.19, 4.25, 20.75], [6.91, 0.0, 20.75], [1.87, 0.0, 22.34], [3.74, 4.25, 22.34], [1.3, 2.66, 22.34], [4.32, 1.59, 22.34], [1.3, 5.84, 22.34], [4.32, 6.92, 22.34], [6.83, 0.01, 23.83], [6.27, 4.26, 23.81], [2.34, 16.98, 25.13], [3.32, 4.25, 25.15], [5.84, 4.25, 26.44], [7.29, 17.01, 26.45], [4.97, 6.86, 26.7], [0.66, 5.88, 26.48], [4.97, 1.64, 26.71], [0.66, 2.61, 26.49], [6.14, 4.26, 29.07], [7.34, 8.43, 29.08], [0.13, 8.53, 7.16], [5.44, 12.76, 7.17], [5.81, 12.76, 9.7], [7.29, 8.51, 9.69], [4.98, 15.39, 9.63], [0.63, 14.37, 9.61], [4.98, 10.12, 9.64], [0.64, 11.14, 9.63], [3.26, 12.76, 11.1], [2.35, 8.5, 11.1], [6.23, 12.76, 12.39], [6.88, 8.51, 12.38], [1.87, 8.5, 13.84], [3.74, 12.76, 13.84], [1.3, 11.17, 13.84], [4.32, 10.09, 13.84], [1.3, 14.34, 13.84], [4.32, 15.42, 13.84], [6.91, 8.5, 15.42], [6.19, 12.76, 15.42], [2.44, 8.5, 16.5], [3.17, 12.76, 16.5], [5.61, 12.76, 18.09], [0.0, 8.5, 18.09], [5.04, 15.42, 18.09], [0.57, 14.34, 18.09], [5.04, 10.09, 18.09], [0.57, 11.17, 18.09], [3.17, 12.76, 19.68], [2.44, 8.5, 19.68], [6.19, 12.76, 20.75], [6.91, 8.5, 20.75], [1.87, 8.5, 22.34], [3.74, 12.76, 22.34], [1.3, 11.17, 22.34], [4.32, 10.09, 22.34], [1.3, 14.34, 22.34], [4.32, 15.42, 22.34], [6.83, 8.52, 23.83], [6.28, 12.77, 23.81], [2.34, 8.52, 25.14], [3.3, 12.75, 25.14], [5.82, 12.75, 26.43], [7.29, 8.5, 26.45], [4.98, 15.38, 26.65], [0.64, 14.38, 26.59], [4.97, 10.13, 26.66], [0.65, 11.12, 26.6], [5.87, 12.76, 29.06], [7.34, 0.08, 29.08], [3.2, 11.06, 50.1], [0.9, 12.77, 50.44], [4.6, 12.77, 49.82], [6.16, 14.47, 49.7], [4.74, 12.77, 47.64], [2.43, 11.06, 47.42], [6.28, 11.07, 47.4], [0.24, 12.77, 47.08], [6.25, 11.09, 45.06], [4.01, 12.75, 44.78], [0.27, 12.75, 44.78], [1.77, 14.42, 44.5], [0.29, 12.79, 42.5], [5.54, 11.05, 42.22], [1.8, 11.05, 42.22], [3.3, 12.72, 41.94], [1.82, 11.09, 39.95], [7.07, 12.75, 39.67], [3.32, 12.75, 39.67], [4.82, 14.42, 39.39], [3.35, 12.79, 37.39], [1.11, 11.05, 37.11], [4.85, 11.05, 37.11], [6.35, 12.72, 36.83], [4.86, 11.04, 34.86], [2.69, 12.73, 34.39], [6.32, 12.74, 34.49], [0.36, 14.44, 34.25], [6.4, 12.74, 32.27], [4.17, 11.02, 31.31], [0.45, 11.03, 32.03], [1.85, 12.74, 31.75], [3.2, 14.47, 50.1], [0.9, 16.17, 50.44], [4.6, 16.17, 49.82], [6.16, 0.86, 49.7], [4.74, 16.17, 47.64], [2.43, 14.47, 47.42], [6.28, 14.47, 47.4], [0.24, 16.17, 47.08], [6.25, 14.49, 45.06], [4.01, 16.16, 44.78], [0.27, 16.15, 44.78], [1.77, 0.81, 44.5], [0.29, 16.19, 42.5], [5.54, 14.45, 42.22], [1.8, 14.45, 42.22], [3.3, 16.12, 41.94], [1.82, 14.49, 39.95], [7.07, 16.16, 39.67], [3.32, 16.15, 39.67], [4.82, 0.81, 39.39], [3.35, 16.19, 37.39], [1.11, 14.45, 37.11], [4.85, 14.45, 37.11], [6.35, 16.12, 36.83], [4.86, 14.44, 34.85], [2.67, 16.15, 34.41], [6.31, 16.14, 34.47], [0.34, 0.83, 34.24], [6.37, 16.12, 32.23], [4.17, 14.45, 31.34], [0.45, 14.44, 32.03], [1.88, 16.14, 31.81], [3.2, 0.86, 50.1], [0.9, 2.56, 50.44], [4.6, 2.56, 49.82], [6.16, 4.26, 49.7], [4.74, 2.56, 47.64], [2.43, 0.86, 47.42], [6.28, 0.86, 47.4], [0.24, 2.56, 47.08], [6.25, 0.88, 45.06], [4.01, 2.55, 44.78], [0.27, 2.55, 44.78], [1.77, 4.21, 44.5], [0.29, 2.58, 42.5], [5.54, 0.85, 42.22], [1.8, 0.85, 42.22], [3.3, 2.51, 41.94], [1.82, 0.88, 39.95], [7.07, 2.55, 39.67], [3.32, 2.55, 39.67], [4.82, 4.21, 39.39], [3.35, 2.58, 37.39], [1.11, 0.85, 37.11], [4.85, 0.85, 37.11], [6.35, 2.51, 36.83], [4.86, 0.84, 34.86], [2.67, 2.52, 34.38], [6.31, 2.53, 34.46], [0.34, 4.23, 34.2], [6.36, 2.51, 32.22], [4.2, 0.86, 31.05], [0.45, 0.82, 31.99], [1.82, 2.54, 31.74], [3.2, 4.26, 50.1], [0.9, 5.96, 50.44], [4.6, 5.97, 49.82], [6.16, 7.66, 49.7], [4.74, 5.97, 47.64], [2.43, 4.26, 47.42], [6.28, 4.26, 47.4], [0.24, 5.97, 47.08], [6.25, 4.29, 45.06], [4.01, 5.95, 44.78], [0.27, 5.95, 44.78], [1.77, 7.62, 44.5], [0.29, 5.99, 42.5], [5.54, 4.25, 42.22], [1.8, 4.25, 42.22], [3.3, 5.91, 41.94], [1.82, 4.29, 39.95], [7.07, 5.95, 39.67], [3.32, 5.95, 39.67], [4.82, 7.62, 39.39], [3.35, 5.99, 37.39], [1.11, 4.25, 37.11], [4.85, 4.25, 37.11], [6.35, 5.91, 36.83], [4.85, 4.23, 34.84], [2.66, 5.95, 34.38], [6.31, 5.94, 34.46], [0.35, 7.64, 34.24], [6.36, 5.96, 32.23], [4.12, 4.23, 31.54], [0.4, 4.23, 31.96], [1.83, 5.93, 31.74], [3.2, 7.66, 50.1], [0.9, 9.36, 50.44], [4.6, 9.37, 49.82], [6.16, 11.06, 49.7], [4.74, 9.37, 47.64], [2.43, 7.66, 47.42], [6.28, 7.67, 47.4], [0.24, 9.37, 47.08], [6.25, 7.69, 45.06], [4.01, 9.35, 44.78], [0.27, 9.35, 44.78], [1.77, 11.02, 44.5], [0.29, 9.39, 42.5], [5.54, 7.65, 42.22], [1.8, 7.65, 42.22], [3.3, 9.32, 41.94], [1.82, 7.69, 39.95], [7.07, 9.35, 39.67], [3.32, 9.35, 39.67], [4.82, 11.02, 39.39], [3.35, 9.39, 37.39], [1.11, 7.65, 37.11], [4.85, 7.65, 37.11], [6.35, 9.32, 36.83], [4.86, 7.63, 34.86], [2.68, 9.32, 34.41], [6.31, 9.33, 34.47], [0.36, 11.03, 34.25], [6.37, 9.35, 32.23], [4.2, 7.6, 31.07], [0.46, 7.65, 31.99], [1.88, 9.34, 31.81]], "relaxed_positions_A": [[0.13, 0.02, 7.16], [5.44, 4.25, 7.17], [5.81, 4.25, 9.7], [7.29, 0.0, 9.69], [4.98, 6.89, 9.63], [0.63, 5.87, 9.61], [4.98, 1.62, 9.64], [0.64, 2.64, 9.63], [3.26, 4.26, 11.1], [2.35, 17.01, 11.1], [6.23, 4.26, 12.39], [6.88, 0.01, 12.38], [1.87, 0.0, 13.84], [3.74, 4.25, 13.84], [1.3, 2.66, 13.84], [4.32, 1.59, 13.84], [1.3, 5.84, 13.84], [4.32, 6.92, 13.84], [6.91, 0.0, 15.42], [6.19, 4.25, 15.42], [2.44, 0.0, 16.5], [3.17, 4.25, 16.5], [5.61, 4.25, 18.09], [0.0, 0.0, 18.09], [5.04, 6.92, 18.09], [0.57, 5.84, 18.09], [5.04, 1.59, 18.09], [0.57, 2.66, 18.09], [3.17, 4.25, 19.68], [2.44, 0.0, 19.68], [6.19, 4.25, 20.75], [6.91, 0.0, 20.75], [1.87, 0.0, 22.34], [3.74, 4.25, 22.34], [1.3, 2.66, 22.34], [4.32, 1.59, 22.34], [1.3, 5.84, 22.34], [4.32, 6.92, 22.34], [6.86, 0.01, 23.82], [6.25, 4.25, 23.8], [2.36, 16.98, 25.09], [3.3, 4.25, 25.09], [5.86, 4.25, 26.47], [7.3, 17.01, 26.49], [4.98, 6.87, 26.63], [0.66, 5.88, 26.43], [4.98, 1.63, 26.64], [0.66, 2.62, 26.43], [6.02, 4.25, 29.03], [7.49, 8.39, 29.04], [0.13, 8.53, 7.16], [5.44, 12.76, 7.17], [5.81, 12.76, 9.7], [7.29, 8.51, 9.69], [4.98, 15.39, 9.63], [0.63, 14.37, 9.61], [4.98, 10.12, 9.64], [0.64, 11.14, 9.63], [3.26, 12.76, 11.1], [2.35, 8.5, 11.1], [6.23, 12.76, 12.39], [6.88, 8.51, 12.38], [1.87, 8.5, 13.84], [3.74, 12.76, 13.84], [1.3, 11.17, 13.84], [4.32, 10.09, 13.84], [1.3, 14.34, 13.84], [4.32, 15.42, 13.84], [6.91, 8.5, 15.42], [6.19, 12.76, 15.42], [2.44, 8.5, 16.5], [3.17, 12.76, 16.5], [5.61, 12.76, 18.09], [0.0, 8.5, 18.09], [5.04, 15.42, 18.09], [0.57, 14.34, 18.09], [5.04, 10.09, 18.09], [0.57, 11.17, 18.09], [3.17, 12.76, 19.68], [2.44, 8.5, 19.68], [6.19, 12.76, 20.75], [6.91, 8.5, 20.75], [1.87, 8.5, 22.34], [3.74, 12.76, 22.34], [1.3, 11.17, 22.34], [4.32, 10.09, 22.34], [1.3, 14.34, 22.34], [4.32, 15.42, 22.34], [6.86, 8.5, 23.82], [6.26, 12.76, 23.8], [2.36, 8.53, 25.09], [3.29, 12.75, 25.09], [5.84, 12.75, 26.47], [7.3, 8.5, 26.49], [4.99, 15.38, 26.58], [0.66, 14.38, 26.58], [4.99, 10.12, 26.59], [0.66, 11.13, 26.58], [5.66, 12.76, 29.03], [7.49, 0.1, 29.04], [3.17, 11.06, 50.0], [0.87, 12.77, 50.33], [4.57, 12.77, 49.71], [6.13, 14.47, 49.59], [4.71, 12.77, 47.53], [2.4, 11.06, 47.31], [6.25, 11.07, 47.29], [0.21, 12.77, 46.98], [6.22, 11.09, 44.95], [3.98, 12.75, 44.67], [0.24, 12.75, 44.67], [1.74, 14.42, 44.39], [0.26, 12.79, 42.4], [5.51, 11.05, 42.12], [1.77, 11.05, 42.12], [3.27, 12.72, 41.84], [1.79, 11.09, 39.84], [7.04, 12.75, 39.56], [3.29, 12.75, 39.56], [4.79, 14.42, 39.28], [3.32, 12.79, 37.29], [1.08, 11.05, 37.01], [4.82, 11.05, 37.01], [6.32, 12.72, 36.73], [4.87, 11.04, 34.73], [2.65, 12.74, 34.44], [6.3, 12.74, 34.46], [0.33, 14.44, 34.21], [6.42, 12.74, 32.21], [4.17, 11.03, 31.55], [0.45, 11.04, 32.08], [1.82, 12.74, 31.77], [3.17, 14.46, 50.0], [0.87, 16.17, 50.33], [4.57, 16.17, 49.71], [6.13, 0.86, 49.59], [4.71, 16.17, 47.53], [2.4, 14.46, 47.31], [6.25, 14.47, 47.29], [0.21, 16.17, 46.98], [6.22, 14.49, 44.95], [3.98, 16.15, 44.67], [0.24, 16.15, 44.67], [1.74, 0.81, 44.39], [0.26, 16.19, 42.4], [5.51, 14.45, 42.12], [1.77, 14.45, 42.12], [3.27, 16.12, 41.84], [1.79, 14.49, 39.84], [7.04, 16.15, 39.56], [3.29, 16.15, 39.56], [4.79, 0.81, 39.28], [3.32, 16.19, 37.29], [1.08, 14.45, 37.01], [4.82, 14.45, 37.01], [6.32, 16.12, 36.73], [4.87, 14.44, 34.73], [2.66, 16.15, 34.44], [6.3, 16.14, 34.45], [0.32, 0.83, 34.2], [6.41, 16.13, 32.19], [4.17, 14.44, 31.55], [0.45, 14.44, 32.07], [1.83, 16.14, 31.79], [3.17, 0.86, 50.0], [0.87, 2.56, 50.33], [4.57, 2.56, 49.71], [6.13, 4.26, 49.59], [4.71, 2.56, 47.53], [2.4, 0.86, 47.31], [6.25, 0.86, 47.29], [0.21, 2.56, 46.98], [6.22, 0.88, 44.95], [3.98, 2.55, 44.67], [0.24, 2.55, 44.67], [1.74, 4.21, 44.39], [0.26, 2.58, 42.4], [5.51, 0.85, 42.12], [1.77, 0.85, 42.12], [3.27, 2.51, 41.84], [1.79, 0.88, 39.84], [7.04, 2.55, 39.56], [3.29, 2.55, 39.56], [4.79, 4.21, 39.28], [3.32, 2.58, 37.29], [1.08, 0.85, 37.01], [4.82, 0.85, 37.01], [6.32, 2.51, 36.73], [4.86, 0.83, 34.74], [2.64, 2.52, 34.43], [6.3, 2.53, 34.45], [0.32, 4.23, 34.19], [6.4, 2.52, 32.19], [4.19, 0.85, 31.39], [0.45, 0.83, 32.06], [1.81, 2.53, 31.77], [3.17, 4.26, 50.0], [0.87, 5.96, 50.33], [4.57, 5.96, 49.71], [6.13, 7.66, 49.59], [4.71, 5.96, 47.53], [2.4, 4.26, 47.31], [6.25, 4.26, 47.29], [0.21, 5.97, 46.98], [6.22, 4.28, 44.95], [3.98, 5.95, 44.67], [0.24, 5.95, 44.67], [1.74, 7.61, 44.39], [0.26, 5.99, 42.4], [5.51, 4.25, 42.12], [1.77, 4.25, 42.12], [3.27, 5.91, 41.84], [1.79, 4.28, 39.84], [7.04, 5.95, 39.56], [3.29, 5.95, 39.56], [4.79, 7.61, 39.28], [3.32, 5.99, 37.29], [1.08, 4.25, 37.01], [4.82, 4.25, 37.01], [6.32, 5.91, 36.73], [4.86, 4.23, 34.73], [2.64, 5.95, 34.43], [6.3, 5.94, 34.45], [0.32, 7.64, 34.2], [6.4, 5.94, 32.19], [4.13, 4.23, 31.69], [0.43, 4.23, 32.04], [1.81, 5.93, 31.77], [3.17, 7.66, 50.0], [0.87, 9.36, 50.33], [4.57, 9.37, 49.71], [6.13, 11.06, 49.59], [4.71, 9.37, 47.53], [2.4, 7.66, 47.31], [6.25, 7.66, 47.29], [0.21, 9.37, 46.98], [6.22, 7.69, 44.95], [3.98, 9.35, 44.67], [0.24, 9.35, 44.67], [1.74, 11.02, 44.39], [0.26, 9.39, 42.4], [5.51, 7.65, 42.12], [1.77, 7.65, 42.12], [3.27, 9.32, 41.84], [1.79, 7.69, 39.84], [7.04, 9.35, 39.56], [3.29, 9.35, 39.56], [4.79, 11.02, 39.28], [3.32, 9.39, 37.29], [1.08, 7.65, 37.01], [4.82, 7.65, 37.01], [6.32, 9.32, 36.73], [4.86, 7.63, 34.74], [2.66, 9.33, 34.43], [6.3, 9.33, 34.45], [0.33, 11.03, 34.21], [6.41, 9.34, 32.19], [4.2, 7.62, 31.39], [0.45, 7.64, 32.06], [1.84, 9.34, 31.79]], "largest_force_eV_per_A": 0.055}, "notes_on_the_results": {"warnings": ["In the slab of RbErO₂, the elements' potentials have shifted from the bulk's by amounts that differ by 0.33 eV, and their mean places its edges."]}, "run_times": ["structure search with the learned potential PET-MAD and D3 (260 atoms): 668 s on 16 vCPUs (AMD EPYC).", "r²SCAN+rVV10 potentials and edges of a bulk crystal in our DFT code, 2 runs (4 to 10 atoms): 5 s each on 16 vCPUs (AMD EPYC).", "HSE06 band edges of a bulk crystal in our DFT code (10 atoms): 11 s on 16 vCPUs (AMD EPYC).", "HSE06 band edges of a bulk crystal in our DFT code (4 atoms): 30 s on 16 vCPUs (Intel Xeon).", "r²SCAN+rVV10 relaxation of a slab in our DFT code, 3 runs (100 to 260 atoms): 206 to 3,788 s each on 16 vCPUs (Intel Xeon).", "r²SCAN+rVV10 single point of a slab in our DFT code (260 atoms): 1,257 s on 60 vCPUs (Intel Xeon).", "r²SCAN+rVV10 single point of a slab in our DFT code, 2 runs (100 to 160 atoms): 111 to 147 s each on 16 vCPUs (Intel Xeon)."]}